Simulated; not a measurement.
{"formula": "SnP15", "space_group": "P-1", "property": "orbital make-up of the electronic states", "method": {"name": "r²SCAN+rVV10, with Löwdin's projections of the states", "program": "our DFT code", "known_error": "In our tests on 61 crystals, our DFT code and VASP agreed within 0.05 eV on a centre and 1 point on a share nine times in ten, but another choice of orbitals often changes a share by 10 to 60% of itself, and typically moves a centre by 0.1 eV, or by 0.3 for an early metal's d and 0.7 for a metal's p."}, "notes": ["Our DFT code projects the states on free atoms' orbitals, made orthogonal by Löwdin's method, and our own script averages over energy, so counts and shares are approximate.", "A shell's centre is the mean energy of the middle 80% of its filled states, over all its element's atoms, and its marks are the means around their 10% and 90% points. Its count includes its share of the bonds, so a formally empty shell has one too.", "Energies are from the Fermi level, and states are counted down to −17 eV. A shell may have gaps between its marks, so its centre is a mean and needn't be a level. Weight in a distant band can pull a mark far out, and the centre too.", "Densities of states are of both spins, and are converged to about 5%, except beside narrow peaks and in dips. Those at the Fermi level are averaged over about 0.1 eV, so beside a steep edge they take in its tail.", "The rest of the states lies in shells that aren't named, such as most elements' outer s, or in no orbital, as between the atoms.", "These states are calculated without spin–orbit coupling, which would split Sn 5p."], "caution": "The crystal's structure or ground state is in some doubt; see the notes after the results.", "structure": {"cell": {"a": 6.788, "b": 10.26, "c": 11.355, "alpha": 96.81, "beta": 102.69, "gamma": 114.33}, "sites": [["Sn", "2i", 0.2819, 0.2972, 0.0006], ["P", "2i", 0.0655, 0.4725, 0.7603], ["P", "2i", 0.1536, 0.2921, 0.3634], ["P", "2i", 0.1201, 0.6324, 0.1097], ["P", "2i", 0.0158, 0.7992, 0.8384], ["P", "2i", 0.206, 0.5207, 0.3915], ["P", "2i", 0.1447, 0.8003, 0.5688], ["P", "2i", 0.1518, 0.0135, 0.6399], ["P", "2i", 0.2544, 0.8443, 0.2508], ["P", "2i", 0.2713, 0.7047, 0.8626], ["P", "2i", 0.258, 0.0272, 0.841], ["P", "2i", 0.4119, 0.5775, 0.1361], ["P", "2i", 0.4264, -0.0003, 0.1475], ["P", "2i", 0.5219, 0.6241, 0.3379], ["P", "2i", 0.4254, 0.7886, 0.716], ["P", "2i", 0.5372, 0.8436, 0.3988]], "relaxed_in": "r²SCAN+rVV10", "starting_structure": "a guess, made by putting other elements into another crystal's structure, and relaxing or resizing it with learned potentials"}, "values": {"filled_shells": {"Sn 5s": {"electrons_per_atom": 1.8, "centre_eV": -6.47, "lower_mark_eV": -10.1, "upper_mark_eV": -1.4}, "Sn 5p": {"electrons_per_atom": 2.0, "centre_eV": -4.19, "lower_mark_eV": -10.6, "upper_mark_eV": -0.6}, "P 3p": {"electrons_per_atom": 3.3, "centre_eV": -5.25, "lower_mark_eV": -11.3, "upper_mark_eV": -2.2}}, "states_at_the_fermi_level_per_eV_per_atom": 0.12, "mean_states_per_eV_per_atom_in_ranges_from_the_fermi_level": {"−1.5 to 0 eV": 0.1, "−0.3 to 0 eV": 0.12, "0 to 0.3 eV": 0.15, "0 to 1.5 eV": 0.46}, "shares_at_the_fermi_level_percent": {"P 3p": 55, "Sn 5p": 25, "the rest": 20}, "states_at_the_fermi_level_per_eV_per_atom_of_its_element": {"Sn 5s": 0.004, "Sn 5p": 0.49, "P 3p": 0.073}}, "ground_state": {"method": "r²SCAN+rVV10", "program": "our DFT code", "energy_above_hull_meV_per_atom": 58, "magnetic_order": "none"}, "notes_on_the_results": {"notes": ["Within 1.5 eV of the Fermi level the density of states, per eV and atom and averaged over about 0.1 eV, is highest (0.67) at the upper end of that range. Unaveraged, it is under 0.002, as in a gap or a very light band, from about −1.08 to −0.68 eV.", "The remaining notes are on the crystal's structure and ground state.", "The crystal's relaxation moved far from the starting structure.", "The ground state's Fermi level lies about 0.7 eV above a gap of about 0.4 eV, with 2 electrons between them for every 32 atoms."]}, "run_times": {"this_property": ["Our DFT code, r²SCAN+rVV10 single point with density of states (32 atoms, 96 k-points, 480-point k-mesh for the density of states): 2.3 min on 16 vCPUs (AMD EPYC)."]}}